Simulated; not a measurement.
{"formula": "Sc4BBr6", "space_group": "Pbam", "property": "plasma frequency and Fermi velocity", "method": {"name": "r²SCAN+rVV10", "program": "The DFT code and BoltzTraP2 26.3.1", "known_error": "In our tests on 28 metals, its plasma frequencies missed the measured ones by 13% in the median and were mostly too high, most of all in the magnets Fe and FeSn, at 1.7 and 2.6 times the measured."}, "notes": ["BoltzTraP2 interpolated the bands from 191 irreducible k-points. The sums over the Fermi surface are at 300 K, without spin–orbit coupling. The plasma frequency is Drude's, unscreened. All electrons are taken to have one mean free path λ, which isn't calculated. Correlations that make electrons heavier are left out."], "caution": "Some of these results are doubtful; see the notes after them.", "values": {"plasma_frequency_eV": 1.43, "rms_fermi_velocity_1e5_m_per_s": 2.56, "resistivity_times_mean_free_path_1e-16_ohm_m2": 63.1, "lowest_plasma_frequency_eV": 0.52, "highest_plasma_frequency_eV": 2.36, "resistivity_times_mean_free_path_along_best_axis_1e-16_ohm_m2": 23.9, "resistivity_times_mean_free_path_along_worst_axis_1e-16_ohm_m2": 379}, "structure": {"cell": {"a": 12.322, "b": 12.694, "c": 3.703}, "sites": [["Sc", "4g", 0.1245, 0.1401, 0], ["Sc", "4h", 0.0984, 0.9176, 0.5], ["B", "2a", 0, 0, 0], ["Br", "4g", 0.2263, 0.8132, 0], ["Br", "4h", 0.0243, 0.2623, 0.5], ["Br", "4h", 0.2363, 0.5624, 0.5]], "relaxed_in": "r²SCAN+rVV10", "starting_structure": "a guess, made by putting other elements into another crystal's structure, and relaxing or resizing it with learned potentials"}, "ground_state": {"method": "r²SCAN+rVV10", "program": "dft", "energy_above_hull_meV_per_atom": 5, "magnetic_order": "none"}, "notes_on_the_results": {"notes": ["The plasma frequency is 2.36 eV along c, 0.56 along b and 0.52 along a, with a root mean square of 1.43. On their own k-mesh, these sums have 0.31 states per eV and atom at the Fermi level.", "The resistivity times λ is 23.9 × 10⁻¹⁶ Ω m² along c, 326 along b and 379 along a, with a harmonic mean of 63.1.", "Its free electrons move almost only along one direction. Such a metal often opens a gap by a Peierls distortion, which needs a larger cell or less symmetry than the relaxation allows.", "The remaining notes are on the crystal's structure and ground state.", "The ground state's Fermi level lies about 0.3 eV above a gap of about 0.4 eV, with 2 electrons between them for every 22 atoms."]}, "run_times": {"this_property": ["r²SCAN+rVV10 single point with band energies, 5 runs (22 atoms, 108 k-points): from 16 s (bands at 32 k-points) to 81 s (bands at 320 k-points) on 16 vCPUs (Intel Xeon), summing to 4.3 min.", "BoltzTraP2, band interpolation and Boltzmann transport, 3 runs (22 atoms, 4 bands): from 3 s (32 irreducible k-points) to 3 s (191 irreducible k-points) on 4 vCPUs (AMD EPYC), summing to 9 s.", "Together these used 70 vCPU-minutes."]}}